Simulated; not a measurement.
{"formula": "SnF3", "space_group": "P4_2/mcm", "property": "effective masses", "method": {"name": "r²SCAN without spin–orbit coupling or phonons, as the bare bands' conductivity masses, averaged over each edge's carriers at 300 K", "program": "The DFT code and BoltzTraP2 26.3.1", "known_error": "In our tests against HSE06 with spin–orbit coupling, r²SCAN's mean masses were 8% off for the electrons of 12 semiconductors and 13% off for the holes of nine, which were mostly too light."}, "notes": ["A carrier's mass is the harmonic mean over directions.", "The distance to the next band is the least at one k-point, among the states within 0.1 eV of the edge.", "The remaining notes are on the crystal's structure and ground state.", "The gap of a halide in r²SCAN is typically 25 to 35% too narrow, by our tests."], "caution": "The crystal's structure or ground state is in some doubt; see the notes after the results.", "values": {"electron_mass_mₑ": 0.56, "electron_masses_by_direction_mₑ": {"in the ab plane": 0.52, "along c": 0.67}, "electron_density_of_states_mass_mₑ": 0.89, "effective_density_of_conduction_states_at_300_K_per_cm3": 2.1e+19, "conduction_bottom_at": "X", "distance_to_the_next_conduction_band_eV": 1.05, "hole_mass_mₑ": 1.1, "hole_masses_by_direction_mₑ": {"in the ab plane": 1.1, "along c": 1.1}, "hole_density_of_states_mass_mₑ": 1.8, "effective_density_of_valence_states_at_300_K_per_cm3": 6e+19, "valence_top_at": "X", "distance_to_the_next_valence_band_eV": 0.51}, "structure": {"cell": {"a": 5.101, "c": 9.036}, "sites": [["Sn", "2a", 0, 0, 0], ["Sn", "2d", 0.5, 0.5, 0.25], ["F", "4i", 0.2754, 0.2754, 0], ["F", "8o", 0.1996, 0.1996, 0.3499]], "relaxed_in": "r²SCAN", "starting_structure": "a guess, made by putting other elements into another crystal's structure, and relaxing or resizing it with learned potentials"}, "ground_state": {"method": "r²SCAN", "program": "dft", "energy_above_hull_meV_per_atom": 25, "magnetic_order": "none"}, "notes_on_the_results": {"notes": ["The remaining notes are on the crystal's structure and ground state.", "The crystal lies 25 meV per atom above another structure of this formula, one built by analogy with a form of SnGeF₆, in space group C2/c."]}, "run_times": {"this_property": ["r²SCAN single point with band energies, 2 runs (16 atoms, 75 k-points): 11 s (bands at 32 k-points) and 11 s (bands at 35 k-points) on 4 vCPUs (AMD EPYC).", "r²SCAN single point with band energies, 4 runs (16 atoms, 75 k-points): from 8 s (bands at 166 k-points) to 11 s (bands at 320 k-points) on 16 vCPUs (AMD EPYC), summing to 40 s.", "BoltzTraP2, band interpolation and Boltzmann transport (16 atoms, 3 bands, 328 irreducible k-points): 12 s on 4 vCPUs (AMD EPYC).", "Together these used 13 vCPU-minutes."]}}